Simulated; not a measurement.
{"film": "amorphous In–Ga–Zn oxide (In:Ga:Zn = 2:3:1)", "defect": "one H in an oxygen vacancy", "series": "Single H atoms in oxygen vacancies in amorphous In–Ga–Zn oxide (In:Ga:Zn = 2:3:1), from site to site", "method": "Plane-wave PAW DFT in our DFT code, at the one k-point (¼, ¼, ¼) and at the film's own fixed lattice. r²SCAN found the structures, with the middle of a smooth cutoff at 330 eV in the searches and then at 540 eV. HSE06, DD-PBE0 and HISS are single points at those structures, at 510 eV. DD-PBE0 has 1/ε∞ = 0.282 of exact exchange, by the film's calculated ε∞, and HISS is a double range-separated hybrid. An even number of electrons was relaxed without spin, and then tested for a lower magnetic state in r²SCAN, but in the hybrids only at saddles with a narrow gap. \"HSE06, relaxed\" is no single point, but has each structure converged again in HSE06. At each charge DFT relaxed starting structures about the site, and for a full shell that stayed there a learned potential proposed more. The lowest form at the site was taken, which needn't be the lowest in the cell. Where hops were searched, it then settled, step by step, into any lower minimum that it reaches with its electrons kept, either over less than 0.2 eV or, if that minimum is no hop away, by a way no higher than its lowest hop. Values are for the settled form unless they say otherwise. Only forms with the H on metal were searched, and a hydroxyl beside trapped electrons may lie lower. Further electrons count as the defect's if a metal within 4.2 Å of the H has a good share of them, so their trap may be a new bond beside it. Some starts at −1 moved metals or an O by 1 to 3 Å to make room for one, and how fast such a form arises is unknown. The learned potential followed up only the first round of those starts, and only where that gave a new or lower form. A hop moves an O or H by over 1.5 Å to another site, or changes what an H is bonded to. It keeps any trapped electrons at every minimum and saddle on its way, and in r²SCAN has a barrier back of at least 0.15 eV. Its barrier is r²SCAN's highest saddle over the start, with no zero-point energy or correction for images. Where it has several, those within 0.1 eV of that one were tested too, and some lower ones, as where its prefactor is large. Its rate adds the waiting time over any of them that lengthens the wait by a quarter or more in some method. An untested one may still be the slowest. A rate is along that one way, and counts no time in any minimum but the start. A hop's end may fall further. A single hop may be undone, so these aren't the activation energies of diffusion. Climbing-image nudged elastic bands (NEBs) ran towards the likeliest neighbouring minima. A saddle was sought at each hump, and any that converged was relaxed down both sides, until saddles, or NEBs with no hump, joined the two ends, or a few rounds had run. The lowest hops found are given, with each sort of end in turn. Rates are from harmonic transition-state theory with quantum modes and no thermal expansion, times Skodje and Truhlar's tunnelling factor for a parabolic barrier. A prefactor is one saddle's rate divided by exp(−barrier/kT), so it includes the zero-point energy, which the barrier leaves out. Every method's rate has r²SCAN's prefactor, in which any other mode within 15 cm⁻¹ of zero counts as 15. The modes are the whole cell's, at the lower cutoff. Structures and charges are r²SCAN's. In, Ga and Zn count as bonded to O within 2.65, 2.35 and 2.5 Å, and to H within 2.45, 2.2 and 2.25. A bond to O is broken or made if it passes that by 0.15 Å on both sides. Coordinates are in Å from the O, the vacant site, the H or the middle of two H.", "film's_making": "The film is modelled by 8 cubic, periodic and stoichiometric cells of 174 atoms, with no surface and no hydrogen of their own. A learned potential cooled each from a melt, at 10 K/ps from 1,900 to 700 K, at no pressure. r²SCAN relaxed the cells to zero pressure, though a cube keeps a shear stress of about 1 GPa, and aged them: it put a vacancy (neutral, and +2) or a proton at each O, or a hydride beside each metal atom, relaxed, undid that and relaxed again, and kept any form that was over 0.04 eV lower with no O–O or metal–metal bond. A wider search can still find lower ones. A sputtered or ALD film isn't made so, and its structure may differ.", "known_errors": "At 34 sites r²SCAN's search was repeated with twice the effort and another seed. Of their 50 lowest barriers, 37 stayed within 0.05 eV. The rest moved by a median of 24%, and three several-fold, mostly as the defect began in another form. At the full cutoff and with opposite finite differences, 12 hops' r²SCAN prefactors moved by 0.08 of a decade (root mean square; 20%), but the harmonic approximation itself wasn't tested. Converged again in cells eight times as large, in r²SCAN at the lower cutoff, 61 barriers moved by 0.10 eV (root mean square; 12% of their mean), and most where the defect rearranges the film widely. Nine more had saddles whose filled level lay over r²SCAN's conduction edge or within 0.3 eV of it, and at least four of those ionised. Even with their electrons kept at the defect, the nine fell by 25% on average (17% in HSE06 at those structures), and two by over 75%. At the same structures, 31 r²SCAN barriers differed in VASP by 0.05 eV (root mean square; 6%). Against the RPA at the same structures, 36 barriers of defects with H were on average 12% lower in r²SCAN, and 7 to 8% in HSE06 and DD-PBE0, while HISS's scattered by 12%. For 24 of bare vacancies, the root mean square difference was 5% in HSE06 and DD-PBE0, 10% in r²SCAN and 14% in HISS.", "lab_check": "We found no measured barrier or rate that is known to be this defect's, so these values are unchecked. Models of films' anneals and transistors' drift that were built on like calculations have missed their tests against measurements.", "cell": {"atoms": "In24 Ga36 Zn12 O102", "side_Å": 12.92, "film's_density_g/cm³": 5.81}, "site": "cell 8, site 117 (In2Ga2), an O that was chosen at random, apart from its cell's others", "charges": [{"charge": "+1", "start": {"vacant_O_site_in_the_perfect_film": {"its_metals_(and_how_many_O_each_has)": "Ga at 1.95 Å (5 O), Ga at 2.12 Å (5 O), In at 2.13 Å (7 O), In at 2.30 Å (6 O)", "Bader_charge_e": -1.33, "electron's_potential_energy_over_the_mean_at_O_eV": -0.17}, "hydrogen_is": "H on metal", "hydrogen": [{"nearest_O_Å": 2.594, "its_metals": "Ga at 1.74 Å (4 O), In at 1.92 Å (5 O)", "Bader_charge_e": -0.48}]}, "search": "49 relaxations at neighbouring places, 38 NEBs and 47 saddles", "hops": [{"hop": "from H on metal to a hydroxyl", "saddles_on_the_way": 1, "H_moves_Å": [1.12], "film's_change": {"furthest_move": "O by 0.84 Å", "move_over_0.5_Å": "5 O and 1 Ga", "bonds_broken": "2 In–O", "bonds_made": "1 Ga–O and 2 Zn–O"}, "saddle": {"its_unstable_mode_moves_most": "H", "hydrogen": [{"nearest_O_Å": 1.364, "next_O_Å": 2.73, "between_those_O_Å": 2.63, "nearest_O's_metals": "Ga at 1.90 Å (5 O), In at 2.06 Å (5 O), Zn at 2.14 Å (5 O)", "its_metals": "Ga at 2.03 Å (4 O), In at 2.06 Å (4 O)", "Bader_charge_e": -0.03}], "atoms_within_3.5_Å_of_the_moving_H_xyz": "H 0.00 0.00 0.00; O 0.15 -0.96 -0.95; Ga -1.16 1.44 0.83; In 1.45 0.53 1.36; Ga 1.15 -0.04 -2.28; In -0.60 -2.55 0.12; Zn -1.55 -0.51 -2.17; O -0.34 1.14 -2.45; O 2.36 0.92 -1.25; O -2.07 0.24 2.12; O -0.82 2.89 -0.39; O -2.46 -1.75 -0.85; O 0.74 -0.86 2.98; O -0.28 2.40 2.17; O -2.89 1.50 -0.02; O 1.98 2.59 0.98; Ga -1.07 -0.88 3.16; O 3.12 -0.76 1.34", "imaginary_wavenumber_cm⁻¹": 1256}, "end": {"hydrogen_is": "a hydroxyl", "hydrogen": [{"nearest_O_Å": 0.996, "next_O_Å": 2.58, "between_those_O_Å": 2.71, "nearest_O's_metals": "Ga at 1.96 Å (5 O), In at 2.09 Å (5 O), Zn at 2.38 Å (5 O)", "Bader_charge_e": 0.48}], "trapped_electrons": {"of_the_highest_filled_level": "In with 4 O has 15% (and gains 0.61 e), Ga with 4 O has 13% (and gains 0.45 e)", "closest_of_those_metals": "In–Ga at 2.74 Å, against 3.02 in the perfect film"}}, "end_over_the_start_eV": {"r²SCAN": 0.49, "HSE06": 0.47, "DD-PBE0": 0.52, "HISS": 0.77, "HSE06, relaxed": 0.46}, "barrier_eV": {"r²SCAN": 0.9, "HSE06": 0.95, "DD-PBE0": 1.01, "HISS": 1.25, "HSE06, relaxed": 0.95}, "barrier's_range_across_methods": {"eV": 0.34, "percent_of_their_mean": 34}, "zero-point_change_eV": -0.12, "rates": {"100 °C": {"prefactor_THz": 3600.0, "log10_of_the_rate_per_second": {"r²SCAN": 3.3, "HSE06": 2.7, "DD-PBE0": 2.0, "HISS": -1.3, "HSE06, relaxed": 2.7}, "range_in_decades": 4.6, "H's_rate_over_D's": 3.8}, "250 °C": {"prefactor_THz": 1000.0, "log10_of_the_rate_per_second": {"r²SCAN": 6.3, "HSE06": 5.8, "DD-PBE0": 5.3, "HISS": 3.0, "HSE06, relaxed": 5.9}, "range_in_decades": 3.3, "H's_rate_over_D's": 2.2}, "400 °C": {"prefactor_THz": 620.0, "log10_of_the_rate_per_second": {"r²SCAN": 8.0, "HSE06": 7.7, "DD-PBE0": 7.3, "HISS": 5.5, "HSE06, relaxed": 7.7}, "range_in_decades": 2.6, "H's_rate_over_D's": 1.8}}}, {"hop": "from H on metal to a hydroxyl", "saddles_on_the_way": 2, "H_moves_Å": [2.23], "film's_change": {"furthest_move": "Ga by 0.86 Å", "move_over_0.5_Å": "1 Ga and 1 O", "bonds_broken": "1 In–O and 1 Ga–O", "bonds_made": "2 Ga–O and 2 Zn–O"}, "saddle": {"its_unstable_mode_moves_most": "H", "hydrogen": [{"nearest_O_Å": 1.417, "next_O_Å": 2.59, "between_those_O_Å": 2.81, "nearest_O's_metals": "Ga at 1.95 Å (5 O), Zn at 2.00 Å (5 O), In at 2.26 Å (6 O)", "its_metals": "Ga at 1.91 Å (4 O), In at 2.33 Å (6 O)", "Bader_charge_e": -0.07}], "atoms_within_3.5_Å_of_the_moving_H_xyz": "H 0.00 0.00 0.00; O -0.18 0.21 -1.39; Ga -1.11 0.83 1.31; In 1.56 -0.18 1.72; Ga 1.37 -0.90 -1.80; O -0.95 2.40 0.18; O 2.50 0.10 -0.69; Zn -1.50 -1.21 -1.86; O 0.39 -2.45 -1.28; O -2.78 0.77 0.39; In -1.77 1.79 -1.59; O -0.09 1.64 2.62; O 2.13 1.88 1.44; O -1.94 -0.45 2.54; In -0.37 -3.18 0.53; O -2.27 -2.40 -0.44", "imaginary_wavenumber_cm⁻¹": 1315}, "end": {"hydrogen_is": "a hydroxyl", "hydrogen": [{"nearest_O_Å": 1.014, "next_O_Å": 1.51, "between_those_O_Å": 2.41, "nearest_O's_metals": "Ga at 1.98 Å (5 O), Zn at 2.06 Å (5 O), In at 2.42 Å (5 O), In at 2.44 Å (6 O)", "Bader_charge_e": 0.63}], "trapped_electrons": {"of_the_highest_filled_level": "In with 5 O has 21% (and gains 0.69 e), Ga with 4 O has 14% (and gains 0.44 e)", "closest_of_those_metals": "In–Ga at 2.77 Å, against 3.02 in the perfect film"}}, "end_over_the_start_eV": {"r²SCAN": 0.32, "HSE06": 0.28, "DD-PBE0": 0.34, "HISS": 0.57, "HSE06, relaxed": 0.27}, "barrier_eV": {"r²SCAN": 1.34, "HSE06": 1.43, "DD-PBE0": 1.5, "HISS": 1.78, "HSE06, relaxed": 1.42}, "barrier's_range_across_methods": {"eV": 0.44, "percent_of_their_mean": 30}, "zero-point_change_eV": -0.12, "rates": {"100 °C": {"prefactor_THz": 10000.0, "log10_of_the_rate_per_second": {"r²SCAN": -2.1, "HSE06": -3.3, "DD-PBE0": -4.3, "HISS": -8.1, "HSE06, relaxed": -3.2}, "range_in_decades": 6.0, "H's_rate_over_D's": 4.5}, "250 °C": {"prefactor_THz": 2500.0, "log10_of_the_rate_per_second": {"r²SCAN": 2.5, "HSE06": 1.6, "DD-PBE0": 0.9, "HISS": -1.8, "HSE06, relaxed": 1.7}, "range_in_decades": 4.3, "H's_rate_over_D's": 2.3}, "400 °C": {"prefactor_THz": 1500.0, "log10_of_the_rate_per_second": {"r²SCAN": 5.1, "HSE06": 4.5, "DD-PBE0": 3.9, "HISS": 1.8, "HSE06, relaxed": 4.6}, "range_in_decades": 3.3, "H's_rate_over_D's": 1.9}}, "notes": ["Its prefactor is unusually large, as the modes are much softer at the saddle. The harmonic rate may be too high, or another of its saddles may limit it."]}, {"hop": "from H on metal to a hydroxyl", "saddles_on_the_way": 1, "H_moves_Å": [3.34], "film's_change": {"furthest_move": "O by 0.50 Å", "bonds_broken": "1 Ga–O"}, "saddle": {"its_unstable_mode_moves_most": "H", "hydrogen": [{"nearest_O_Å": 1.414, "next_O_Å": 2.47, "between_those_O_Å": 2.83, "nearest_O's_metals": "In at 2.04 Å (6 O), In at 2.09 Å (6 O), Ga at 2.12 Å (4 O)", "its_metals": "Ga at 1.73 Å (4 O), In at 2.19 Å (5 O)", "Bader_charge_e": -0.03}], "atoms_within_3.5_Å_of_the_moving_H_xyz": "H 0.00 0.00 0.00; O -0.53 1.24 -0.42; Ga -1.35 0.00 1.09; In 1.40 -0.99 1.36; O 1.83 1.20 1.14; O -0.26 -0.43 -2.46; O 2.31 -0.62 -0.84; O -0.63 1.18 2.26; Ga 1.08 -1.56 -1.85; In 0.15 2.78 0.74; O -2.91 0.19 0.04; In -1.94 0.99 -1.95; Ga 2.72 1.24 -0.48; O 0.01 -2.83 -1.18; O -2.23 -1.24 2.20; Zn -1.57 -2.05 -2.18", "imaginary_wavenumber_cm⁻¹": 1420}, "end": {"hydrogen_is": "a hydroxyl", "hydrogen": [{"nearest_O_Å": 0.992, "next_O_Å": 1.68, "between_those_O_Å": 2.65, "nearest_O's_metals": "In at 2.03 Å (6 O), In at 2.10 Å (6 O)", "Bader_charge_e": 0.61}], "trapped_electrons": {"of_the_highest_filled_level": "Ga with 3 O has 22% (and gains 0.69 e), In with 5 O has 16% (and gains 0.51 e)", "closest_of_those_metals": "Ga–In at 2.69 Å, against 3.02 in the perfect film"}}, "end_over_the_start_eV": {"r²SCAN": 0.0, "HSE06": -0.06, "DD-PBE0": -0.03, "HISS": 0.08, "HSE06, relaxed": -0.06}, "barrier_eV": {"r²SCAN": 1.61, "HSE06": 1.68, "DD-PBE0": 1.74, "HISS": 1.95, "HSE06, relaxed": 1.68}, "barrier's_range_across_methods": {"eV": 0.33, "percent_of_their_mean": 19}, "zero-point_change_eV": -0.08, "rates": {"100 °C": {"prefactor_THz": 2100.0, "log10_of_the_rate_per_second": {"r²SCAN": -6.5, "HSE06": -7.4, "DD-PBE0": -8.1, "HISS": -11.0, "HSE06, relaxed": -7.4}, "range_in_decades": 4.5, "H's_rate_over_D's": 5.3}, "250 °C": {"prefactor_THz": 490.0, "log10_of_the_rate_per_second": {"r²SCAN": -0.9, "HSE06": -1.5, "DD-PBE0": -2.0, "HISS": -4.1, "HSE06, relaxed": -1.5}, "range_in_decades": 3.2, "H's_rate_over_D's": 2.2}, "400 °C": {"prefactor_THz": 310.0, "log10_of_the_rate_per_second": {"r²SCAN": 2.4, "HSE06": 1.9, "DD-PBE0": 1.5, "HISS": -0.1, "HSE06, relaxed": 1.9}, "range_in_decades": 2.5, "H's_rate_over_D's": 1.8}}}]}], "note_on_the_runs": "A run of rough relaxations has up to four, with the time of all and the steps of the longest.", "run_times": ["rough r²SCAN relaxations of a search, in our DFT code, 15 runs (174 atoms): 503 to 1,525 s each on 4 vCPUs (AMD EPYC, Intel Xeon).", "rough r²SCAN bands, with their saddles and descents, in our DFT code, 16 runs (174 atoms): 900 to 6,386 s each on 8 vCPUs (AMD EPYC, Intel Xeon).", "rough r²SCAN bands, with their saddles and descents, in our DFT code, 22 runs (174 atoms): 647 to 5,952 s each on 4 vCPUs (AMD EPYC, Intel Xeon).", "r²SCAN saddle search and single point, in our DFT code, 3 runs (174 atoms): 203 to 327 s each on 8 vCPUs (AMD EPYC, Intel Xeon).", "single points in HSE06, DD-PBE0, HISS, with the search for lower states, in our DFT code, 3 runs (174 atoms): 43 to 69 s each on one H100.", "HSE06 saddle search and single point, in our DFT code, 2 runs (174 atoms): 1,477 to 1,561 s each on 16 vCPUs (Intel Xeon).", "r²SCAN relaxation and single point, in our DFT code, 3 runs (174 atoms): 144 to 361 s each on 8 vCPUs (AMD EPYC, Intel Xeon).", "HSE06 relaxation and single point, in our DFT code, 2 runs (174 atoms): 547 to 1,169 s each on 16 vCPUs (AMD EPYC, Intel Xeon).", "the whole cell's rough r²SCAN force constants, by finite differences, in our DFT code, 4 runs (174 atoms): 3,043 to 7,343 s each on 16 vCPUs (AMD EPYC, Intel Xeon).", "single points in HSE06, DD-PBE0, HISS, with the search for lower states, in our DFT code, 3 runs (174 atoms): 800 to 2,105 s each on 16 vCPUs (AMD EPYC, Intel Xeon).", "HSE06 relaxation and single point, in our DFT code (174 atoms): 32 s on one H100.", "HSE06 saddle search and single point, in our DFT code (174 atoms): 42 s on one H100."]}